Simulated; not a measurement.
{"series": "Thermal ALD from Ru(dmbd)(CO)3 and AlCl3 and then H2", "what_changes": "the film or its face", "about": "These values are gathered from the members' own records, and the series may have further members that aren't given here. A pair of members is compared in the methods that have both. The methods disagree on it if two put it in opposite orders, each by more than any stated margin, and it's otherwise too close to tell if one is within that margin. Signs are counted likewise. A percentage is null where the mean size is within the margin. Agreement between methods doesn't show that they're right.", "quantities": [{"quantity": "the lowest temperature at which one dose of the precursor by itself leaves a C atom a nm² in broken ligands, in K", "methods_and_checks": ["Our own mean-field simulations of thermal ALD on one face of the film, every 25 °C from 50 to 650 °C, with rate constants from plane-wave DFT: rev-vdW-DF2's structures and vibrations, and each functional's single points. Doses are 10 Pa of the precursor for 2 s and 100 Pa of each co-reactant for 10 s. optB88-vdW is close kin to rev-vdW-DF2, and RPBE has no dispersion, which can give a molecule a false barrier to landing. The model has only the film's own surface and buries free carbon only where a quantity says so, so it can miss the decomposition that ends a real window. It assumes that by-products never return, so that an uphill cycle can run, that a dose of Si or B limits itself, and that just one layer of a compound film can react in a cycle, and mixes freely. It also assumes that H and a co-reactant's own species don't crowd the precursor's, though in DFT's layers they do. Many windows rest on that, so a note gives rev-vdW-DF2's value with shared crowding where it differs. Each cycle has its own list of steps, whose choice can change a carbon-bearing precursor's growth hundreds of times, and decide whether there is any. A full layer can jam, since a step's products need their whole size in it, which can give a false lack of growth. Growth can be very sensitive to those sizes: making one residue 7% smaller cut one cycle's a hundredfold, and giving fragments that differ only in H their own sizes, in place of one, moved some onsets by over 200 K, in several functionals alike. Growth counts as the film's where it's near its composition, the precursor doesn't go on depositing with its residues, and no one foreign solid stays favoured, with over one atom a nm² of its foreign elements on the face, through all the doses (in unlimited growth, the precursor's) of the last cycle, or of most of the last ones where they swing. One usually is after some dose, so a real film may be impure. Growth doesn't count as self-limited where a longer dose of the precursor, or of a co-reactant with Al or Zn, was found to raise the deposit steeply, to several layers. All four functionals put every checked deposition from a halide, a carbonyl or RuO4 too far uphill, by about half of its enthalpy's mean size, so a lack of growth, or etching, may be false even where they agree. This model missed our pass mark against published processes (70% of each outcome right, and temperatures within 50 K, better than guessing their median and 75% in order). So did an earlier version, whose cases guided its changes. It ran at its own doses, on flat faces, and is fitted to no case, but wasn't built blind to any. Growth counted, self-limited or not, at any temperature that the paper tried, unless one foreign solid stayed favoured. The figures are rev-vdW-DF2's. Its new cases are too few for a pass. Of 6 processes that grew the metal, it grew it in 3, but all of those are just old cases with one more dose. In 6 that grew an oxide or a nitride, it grew no metal, but nothing else either. For 7 precursors, its temperatures of decomposition were a mean 219 K from the published ones (42% of the absolute temperature; +162 K with its sign), or 120 K (23%; +40 K) if their carbon can become graphite, against 85 K for guessing their median. Many of the published ones are only upper bounds, and one is disputed. On the old cases, which are no test of the changes, it grew the metal in 19 of the 24 that did (RPBE in 4, and rev-vdW-DF2 in 2 if every adsorbate crowds every other), and wrongly in 3 of the 11 that didn't. It was off by 78 K (16%; +58 K) in 18 lowest reported temperatures of growth, against 47 K for guessing, and by 267 K (50%; +255 K) in 8 of decomposition, or 126 K (24%; +37 K) with graphite, against 86 K. Temperatures outside 50 to 650 °C count as those ends, and without graphite 9 of the 15 precursors didn't decompose below 650 °C. Most of the processes that grew the metal burn the ligands of Ru, Rh or Ir, and none confirms the model's growth from a chloride, or of a silicide or an aluminide. The model also missed our pass mark on published processes for Co, Cu, Ni, Pt, W and four nitrides, with no silicide or aluminide among them. They were listed beforehand, but the model was then changed after runs on closely related cycles, and a few weren't calculated. In rev-vdW-DF2 it grew the metal in 13 of 15 that did (7 if every adsorbate crowds every other, and 4 in RPBE), though two of those were only a Cu precursor's own decomposition. The count stayed at 13 until more of nitrogen's steps were added, which made it 14, but that came after these results had been seen, so the gain is no test. It grew the metal in just 2 of 12 more that had been set aside as poorer tests. It grew a conducting nitride in 2 of 10 that did, and only from 450 °C. Of 28 that gave an oxide, another nitride or nothing, it wrongly grew the conductor in 11 (4 with that crowding), and nothing in 14. With O₂ or O₃ as the only co-reactant, all 12 processes of Co, Cu, Ni and W really gave oxides, but it gave the metal in 7. It was off by a mean 122 K (23% of the absolute temperature; +89 K with its sign) in 11 lowest reported temperatures of growth, most of all on the nitrides, against 79 K for guessing their median. In 11 temperatures of decomposition, many only bounds and none on Cu or Ni, it was off by 264 K (51%; +264 K), or 135 K (26%; +84 K) with graphite, against 66 K. Those figures count as 650 °C the 2 that didn't grow below that, and the 7 that didn't decompose (1 with graphite)."], "members": [{"member": "RuAl(100)", "note": "None up to 923 K in RPBE. Any metal from the precursor by itself grows at this compound face's rates, though it would soon cover the face, so such growth may be false. The precursor's carbon has no sink in the model's main runs, so any that stays shuts the face, and limits the growth by assumption. A lack of deposition by the precursor alone, or a window's upper end, is therefore no sign that it's stable. In the other limit, if its carbon can also become graphite with no barrier, which may be too easy, the precursor alone first goes on depositing at 425 °C in rev-vdW-DF2. Only bare C atoms and chains become graphite, so any other fragments can jam the face, and delay that by over 100 K."}, {"member": "RuAl(110)", "note": "The precursor's carbon has no sink in the model's main runs, so any that stays shuts the face, and limits the growth by assumption. A lack of deposition by the precursor alone, or a window's upper end, is therefore no sign that it's stable. In the other limit, if its carbon can also become graphite with no barrier, which may be too easy, the precursor alone first goes on depositing at 175 °C in rev-vdW-DF2. Only bare C atoms and chains become graphite, so any other fragments can jam the face, and delay that by over 100 K.", "rev-vdW-DF2": 423.0, "r²SCAN+rVV10": 423.0, "optB88-vdW": 448.0, "RPBE": 398.0}]}, {"quantity": "the lowest temperature at which the precursor by itself goes on depositing if its carbon can also become graphite with no barrier, in K", "methods_and_checks": ["Our own mean-field simulations of thermal ALD on one face of the film, every 25 °C from 50 to 650 °C, with rate constants from plane-wave DFT: rev-vdW-DF2's structures and vibrations, and each functional's single points. Doses are 10 Pa of the precursor for 2 s and 100 Pa of each co-reactant for 10 s. optB88-vdW is close kin to rev-vdW-DF2, and RPBE has no dispersion, which can give a molecule a false barrier to landing. The model has only the film's own surface and buries free carbon only where a quantity says so, so it can miss the decomposition that ends a real window. It assumes that by-products never return, so that an uphill cycle can run, that a dose of Si or B limits itself, and that just one layer of a compound film can react in a cycle, and mixes freely. It also assumes that H and a co-reactant's own species don't crowd the precursor's, though in DFT's layers they do. Many windows rest on that, so a note gives rev-vdW-DF2's value with shared crowding where it differs. Each cycle has its own list of steps, whose choice can change a carbon-bearing precursor's growth hundreds of times, and decide whether there is any. A full layer can jam, since a step's products need their whole size in it, which can give a false lack of growth. Growth can be very sensitive to those sizes: making one residue 7% smaller cut one cycle's a hundredfold, and giving fragments that differ only in H their own sizes, in place of one, moved some onsets by over 200 K, in several functionals alike. Growth counts as the film's where it's near its composition, the precursor doesn't go on depositing with its residues, and no one foreign solid stays favoured, with over one atom a nm² of its foreign elements on the face, through all the doses (in unlimited growth, the precursor's) of the last cycle, or of most of the last ones where they swing. One usually is after some dose, so a real film may be impure. Growth doesn't count as self-limited where a longer dose of the precursor, or of a co-reactant with Al or Zn, was found to raise the deposit steeply, to several layers. All four functionals put every checked deposition from a halide, a carbonyl or RuO4 too far uphill, by about half of its enthalpy's mean size, so a lack of growth, or etching, may be false even where they agree. This model missed our pass mark against published processes (70% of each outcome right, and temperatures within 50 K, better than guessing their median and 75% in order). So did an earlier version, whose cases guided its changes. It ran at its own doses, on flat faces, and is fitted to no case, but wasn't built blind to any. Growth counted, self-limited or not, at any temperature that the paper tried, unless one foreign solid stayed favoured. The figures are rev-vdW-DF2's. Its new cases are too few for a pass. Of 6 processes that grew the metal, it grew it in 3, but all of those are just old cases with one more dose. In 6 that grew an oxide or a nitride, it grew no metal, but nothing else either. For 7 precursors, its temperatures of decomposition were a mean 219 K from the published ones (42% of the absolute temperature; +162 K with its sign), or 120 K (23%; +40 K) if their carbon can become graphite, against 85 K for guessing their median. Many of the published ones are only upper bounds, and one is disputed. On the old cases, which are no test of the changes, it grew the metal in 19 of the 24 that did (RPBE in 4, and rev-vdW-DF2 in 2 if every adsorbate crowds every other), and wrongly in 3 of the 11 that didn't. It was off by 78 K (16%; +58 K) in 18 lowest reported temperatures of growth, against 47 K for guessing, and by 267 K (50%; +255 K) in 8 of decomposition, or 126 K (24%; +37 K) with graphite, against 86 K. Temperatures outside 50 to 650 °C count as those ends, and without graphite 9 of the 15 precursors didn't decompose below 650 °C. Most of the processes that grew the metal burn the ligands of Ru, Rh or Ir, and none confirms the model's growth from a chloride, or of a silicide or an aluminide. The model also missed our pass mark on published processes for Co, Cu, Ni, Pt, W and four nitrides, with no silicide or aluminide among them. They were listed beforehand, but the model was then changed after runs on closely related cycles, and a few weren't calculated. In rev-vdW-DF2 it grew the metal in 13 of 15 that did (7 if every adsorbate crowds every other, and 4 in RPBE), though two of those were only a Cu precursor's own decomposition. The count stayed at 13 until more of nitrogen's steps were added, which made it 14, but that came after these results had been seen, so the gain is no test. It grew the metal in just 2 of 12 more that had been set aside as poorer tests. It grew a conducting nitride in 2 of 10 that did, and only from 450 °C. Of 28 that gave an oxide, another nitride or nothing, it wrongly grew the conductor in 11 (4 with that crowding), and nothing in 14. With O₂ or O₃ as the only co-reactant, all 12 processes of Co, Cu, Ni and W really gave oxides, but it gave the metal in 7. It was off by a mean 122 K (23% of the absolute temperature; +89 K with its sign) in 11 lowest reported temperatures of growth, most of all on the nitrides, against 79 K for guessing their median. In 11 temperatures of decomposition, many only bounds and none on Cu or Ni, it was off by 264 K (51%; +264 K), or 135 K (26%; +84 K) with graphite, against 66 K. Those figures count as 650 °C the 2 that didn't grow below that, and the 7 that didn't decompose (1 with graphite)."], "members": [{"member": "RuAl(100)", "note": "No temperature can be given in RPBE. Any metal from the precursor by itself grows at this compound face's rates, though it would soon cover the face, so such growth may be false. The precursor's carbon has no sink in the model's main runs, so any that stays shuts the face, and limits the growth by assumption. A lack of deposition by the precursor alone, or a window's upper end, is therefore no sign that it's stable. In the other limit, if its carbon can also become graphite with no barrier, which may be too easy, the precursor alone first goes on depositing at 425 °C in rev-vdW-DF2. Only bare C atoms and chains become graphite, so any other fragments can jam the face, and delay that by over 100 K.", "rev-vdW-DF2": 698.0, "r²SCAN+rVV10": 773.0, "optB88-vdW": 698.0}, {"member": "RuAl(110)", "note": "The precursor's carbon has no sink in the model's main runs, so any that stays shuts the face, and limits the growth by assumption. A lack of deposition by the precursor alone, or a window's upper end, is therefore no sign that it's stable. In the other limit, if its carbon can also become graphite with no barrier, which may be too easy, the precursor alone first goes on depositing at 175 °C in rev-vdW-DF2. Only bare C atoms and chains become graphite, so any other fragments can jam the face, and delay that by over 100 K.", "rev-vdW-DF2": 448.0, "r²SCAN+rVV10": 473.0, "optB88-vdW": 448.0, "RPBE": 523.0}], "agreement": {"margin": 25.0, "all methods but RPBE": {"on_each_member's_sign": {"agree": 2, "disagree": 0}, "on_each_pair's_order": {"agree": 1, "disagree": 0}}, "all methods": {"on_each_member's_sign": {"agree": 2, "disagree": 0}, "on_each_pair's_order": {"agree": 1, "disagree": 0}}, "r²SCAN+rVV10 against rev-vdW-DF2": {"on_each_member's_sign": {"agree": 2, "disagree": 0}, "on_each_pair's_order": {"agree": 1, "disagree": 0}, "mean_difference": 50.0, "mean_absolute_difference_as_percent_of_the_mean_size": 8.7, "mean_absolute_difference_in_changes_between_members_as_percent_of_their_mean_size": 20.0}, "optB88-vdW against rev-vdW-DF2": {"on_each_member's_sign": {"agree": 2, "disagree": 0}, "on_each_pair's_order": {"agree": 1, "disagree": 0}, "mean_difference": 0.0, "mean_absolute_difference_as_percent_of_the_mean_size": 0.0, "mean_absolute_difference_in_changes_between_members_as_percent_of_their_mean_size": 0.0}}}, {"quantity": "the width of the film's window of self-limited growth up to 400 °C, in K (25 for each temperature in it)", "methods_and_checks": ["Our own mean-field simulations of thermal ALD on one face of the film, every 25 °C from 50 to 650 °C, with rate constants from plane-wave DFT: rev-vdW-DF2's structures and vibrations, and each functional's single points. Doses are 10 Pa of the precursor for 2 s and 100 Pa of each co-reactant for 10 s. optB88-vdW is close kin to rev-vdW-DF2, and RPBE has no dispersion, which can give a molecule a false barrier to landing. The model has only the film's own surface and buries free carbon only where a quantity says so, so it can miss the decomposition that ends a real window. It assumes that by-products never return, so that an uphill cycle can run, that a dose of Si or B limits itself, and that just one layer of a compound film can react in a cycle, and mixes freely. It also assumes that H and a co-reactant's own species don't crowd the precursor's, though in DFT's layers they do. Many windows rest on that, so a note gives rev-vdW-DF2's value with shared crowding where it differs. Each cycle has its own list of steps, whose choice can change a carbon-bearing precursor's growth hundreds of times, and decide whether there is any. A full layer can jam, since a step's products need their whole size in it, which can give a false lack of growth. Growth can be very sensitive to those sizes: making one residue 7% smaller cut one cycle's a hundredfold, and giving fragments that differ only in H their own sizes, in place of one, moved some onsets by over 200 K, in several functionals alike. Growth counts as the film's where it's near its composition, the precursor doesn't go on depositing with its residues, and no one foreign solid stays favoured, with over one atom a nm² of its foreign elements on the face, through all the doses (in unlimited growth, the precursor's) of the last cycle, or of most of the last ones where they swing. One usually is after some dose, so a real film may be impure. Growth doesn't count as self-limited where a longer dose of the precursor, or of a co-reactant with Al or Zn, was found to raise the deposit steeply, to several layers. All four functionals put every checked deposition from a halide, a carbonyl or RuO4 too far uphill, by about half of its enthalpy's mean size, so a lack of growth, or etching, may be false even where they agree. This model missed our pass mark against published processes (70% of each outcome right, and temperatures within 50 K, better than guessing their median and 75% in order). So did an earlier version, whose cases guided its changes. It ran at its own doses, on flat faces, and is fitted to no case, but wasn't built blind to any. Growth counted, self-limited or not, at any temperature that the paper tried, unless one foreign solid stayed favoured. The figures are rev-vdW-DF2's. Its new cases are too few for a pass. Of 6 processes that grew the metal, it grew it in 3, but all of those are just old cases with one more dose. In 6 that grew an oxide or a nitride, it grew no metal, but nothing else either. For 7 precursors, its temperatures of decomposition were a mean 219 K from the published ones (42% of the absolute temperature; +162 K with its sign), or 120 K (23%; +40 K) if their carbon can become graphite, against 85 K for guessing their median. Many of the published ones are only upper bounds, and one is disputed. On the old cases, which are no test of the changes, it grew the metal in 19 of the 24 that did (RPBE in 4, and rev-vdW-DF2 in 2 if every adsorbate crowds every other), and wrongly in 3 of the 11 that didn't. It was off by 78 K (16%; +58 K) in 18 lowest reported temperatures of growth, against 47 K for guessing, and by 267 K (50%; +255 K) in 8 of decomposition, or 126 K (24%; +37 K) with graphite, against 86 K. Temperatures outside 50 to 650 °C count as those ends, and without graphite 9 of the 15 precursors didn't decompose below 650 °C. Most of the processes that grew the metal burn the ligands of Ru, Rh or Ir, and none confirms the model's growth from a chloride, or of a silicide or an aluminide. The model also missed our pass mark on published processes for Co, Cu, Ni, Pt, W and four nitrides, with no silicide or aluminide among them. They were listed beforehand, but the model was then changed after runs on closely related cycles, and a few weren't calculated. In rev-vdW-DF2 it grew the metal in 13 of 15 that did (7 if every adsorbate crowds every other, and 4 in RPBE), though two of those were only a Cu precursor's own decomposition. The count stayed at 13 until more of nitrogen's steps were added, which made it 14, but that came after these results had been seen, so the gain is no test. It grew the metal in just 2 of 12 more that had been set aside as poorer tests. It grew a conducting nitride in 2 of 10 that did, and only from 450 °C. Of 28 that gave an oxide, another nitride or nothing, it wrongly grew the conductor in 11 (4 with that crowding), and nothing in 14. With O₂ or O₃ as the only co-reactant, all 12 processes of Co, Cu, Ni and W really gave oxides, but it gave the metal in 7. It was off by a mean 122 K (23% of the absolute temperature; +89 K with its sign) in 11 lowest reported temperatures of growth, most of all on the nitrides, against 79 K for guessing their median. In 11 temperatures of decomposition, many only bounds and none on Cu or Ni, it was off by 264 K (51%; +264 K), or 135 K (26%; +84 K) with graphite, against 66 K. Those figures count as 650 °C the 2 that didn't grow below that, and the 7 that didn't decompose (1 with graphite)."], "members": [{"member": "RuAl(100)", "note": "Any metal from the precursor by itself grows at this compound face's rates, though it would soon cover the face, so such growth may be false. The precursor's carbon has no sink in the model's main runs, so any that stays shuts the face, and limits the growth by assumption. A lack of deposition by the precursor alone, or a window's upper end, is therefore no sign that it's stable. In the other limit, if its carbon can also become graphite with no barrier, which may be too easy, the precursor alone first goes on depositing at 425 °C in rev-vdW-DF2. Only bare C atoms and chains become graphite, so any other fragments can jam the face, and delay that by over 100 K.", "rev-vdW-DF2": 0.0, "r²SCAN+rVV10": 0.0, "optB88-vdW": 0.0, "RPBE": 0.0}, {"member": "RuAl(110)", "note": "The precursor's carbon has no sink in the model's main runs, so any that stays shuts the face, and limits the growth by assumption. A lack of deposition by the precursor alone, or a window's upper end, is therefore no sign that it's stable. In the other limit, if its carbon can also become graphite with no barrier, which may be too easy, the precursor alone first goes on depositing at 175 °C in rev-vdW-DF2. Only bare C atoms and chains become graphite, so any other fragments can jam the face, and delay that by over 100 K.", "rev-vdW-DF2": 0.0, "r²SCAN+rVV10": 0.0, "optB88-vdW": 0.0, "RPBE": 0.0}], "agreement": {"margin": 25.0, "all methods but RPBE": {"on_each_member's_sign": {"agree": 0, "disagree": 0, "too_close_to_tell": 2}, "on_each_pair's_order": {"agree": 0, "disagree": 0, "too_close_to_tell": 1}}, "all methods": {"on_each_member's_sign": {"agree": 0, "disagree": 0, "too_close_to_tell": 2}, "on_each_pair's_order": {"agree": 0, "disagree": 0, "too_close_to_tell": 1}}, "r²SCAN+rVV10 against rev-vdW-DF2": {"on_each_member's_sign": {"agree": 0, "disagree": 0, "too_close_to_tell": 2}, "on_each_pair's_order": {"agree": 0, "disagree": 0, "too_close_to_tell": 1}, "mean_difference": 0.0, "mean_absolute_difference_as_percent_of_the_mean_size": null, "mean_absolute_difference_in_changes_between_members_as_percent_of_their_mean_size": null}, "optB88-vdW against rev-vdW-DF2": {"on_each_member's_sign": {"agree": 0, "disagree": 0, "too_close_to_tell": 2}, "on_each_pair's_order": {"agree": 0, "disagree": 0, "too_close_to_tell": 1}, "mean_difference": 0.0, "mean_absolute_difference_as_percent_of_the_mean_size": null, "mean_absolute_difference_in_changes_between_members_as_percent_of_their_mean_size": null}, "RPBE against rev-vdW-DF2": {"on_each_member's_sign": {"agree": 0, "disagree": 0, "too_close_to_tell": 2}, "on_each_pair's_order": {"agree": 0, "disagree": 0, "too_close_to_tell": 1}, "mean_difference": 0.0, "mean_absolute_difference_as_percent_of_the_mean_size": null, "mean_absolute_difference_in_changes_between_members_as_percent_of_their_mean_size": null}}}]}